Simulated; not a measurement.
{"film": "amorphous In–Ga–Zn oxide (In:Ga:Zn = 2:3:1)", "defect": "an oxygen vacancy", "series": "Oxygen vacancies in amorphous In–Ga–Zn oxide (In:Ga:Zn = 2:3:1), from site to site", "method": "Plane-wave PAW DFT in our DFT code, at the one k-point (¼, ¼, ¼) and at the film's own fixed lattice. r²SCAN found the structures, with the middle of a smooth cutoff at 330 eV in the searches and then at 540 eV. HSE06, DD-PBE0 and HISS are single points at those structures, at 510 eV. DD-PBE0 has 1/ε∞ = 0.282 of exact exchange, by the film's calculated ε∞, and HISS is a double range-separated hybrid. An even number of electrons was relaxed without spin, and then tested for a lower magnetic state in r²SCAN, but in the hybrids only at saddles with a narrow gap. \"HSE06, relaxed\" is no single point, but has each structure converged again in HSE06. At each charge DFT relaxed starting structures about the site, and for a full shell that stayed there a learned potential proposed more. The lowest form at the site was taken, which needn't be the lowest in the cell. Where hops were searched, it then settled, step by step, into any lower minimum that it reaches with its electrons kept, either over less than 0.2 eV or, if that minimum is no hop away, by a way no higher than its lowest hop. Values are for the settled form unless they say otherwise. A vacancy lies at that O site of the perfect film which is left over when all O are matched to those by the least movement, so it can move while trapped electrons stay on some of the same metals. An ionised one often settles at another site, and its main level then includes that move. Annealing, which wasn't done, would let an ionised one find lower sites and the glass close up further about it, and so raise its levels. A hop moves an O or H by over 1.5 Å to another site, or changes what an H is bonded to. It keeps any trapped electrons at every minimum and saddle on its way, and in r²SCAN has a barrier back of at least 0.15 eV. Its barrier is r²SCAN's highest saddle over the start, with no zero-point energy or correction for images. Where it has several, those within 0.1 eV of that one were tested too, and some lower ones, as where its prefactor is large. Its rate adds the waiting time over any of them that lengthens the wait by a quarter or more in some method. An untested one may still be the slowest. A rate is along that one way, and counts no time in any minimum but the start. A hop's end may fall further. A single hop may be undone, so these aren't the activation energies of diffusion. Climbing-image nudged elastic bands (NEBs) ran towards the likeliest neighbouring minima. A saddle was sought at each hump, and any that converged was relaxed down both sides, until saddles, or NEBs with no hump, joined the two ends, or a few rounds had run. The lowest hops found are given, with each sort of end in turn. Rates are from harmonic transition-state theory with quantum modes and no thermal expansion, times Skodje and Truhlar's tunnelling factor for a parabolic barrier. A prefactor is one saddle's rate divided by exp(−barrier/kT), so it includes the zero-point energy, which the barrier leaves out. Every method's rate has r²SCAN's prefactor, in which any other mode within 15 cm⁻¹ of zero counts as 15. The modes are the whole cell's, at the lower cutoff. Structures and charges are r²SCAN's. In, Ga and Zn count as bonded to O within 2.65, 2.35 and 2.5 Å, and to H within 2.45, 2.2 and 2.25. A bond to O is broken or made if it passes that by 0.15 Å on both sides. Coordinates are in Å from the O, the vacant site, the H or the middle of two H.", "film's_making": "The film is modelled by 8 cubic, periodic and stoichiometric cells of 174 atoms, with no surface and no hydrogen of their own. A learned potential cooled each from a melt, at 10 K/ps from 1,900 to 700 K, at no pressure. r²SCAN relaxed the cells to zero pressure, though a cube keeps a shear stress of about 1 GPa, and aged them: it put a vacancy (neutral, and +2) or a proton at each O, or a hydride beside each metal atom, relaxed, undid that and relaxed again, and kept any form that was over 0.04 eV lower with no O–O or metal–metal bond. A wider search can still find lower ones. A sputtered or ALD film isn't made so, and its structure may differ.", "known_errors": "At 34 sites r²SCAN's search was repeated with twice the effort and another seed. Of their 50 lowest barriers, 37 stayed within 0.05 eV. The rest moved by a median of 24%, and three several-fold, mostly as the defect began in another form. At the full cutoff and with opposite finite differences, 12 hops' r²SCAN prefactors moved by 0.08 of a decade (root mean square; 20%), but the harmonic approximation itself wasn't tested. Converged again in cells eight times as large, in r²SCAN at the lower cutoff, 61 barriers moved by 0.10 eV (root mean square; 12% of their mean), and most where the defect rearranges the film widely. Nine more had saddles whose filled level lay over r²SCAN's conduction edge or within 0.3 eV of it, and at least four of those ionised. Even with their electrons kept at the defect, the nine fell by 25% on average (17% in HSE06 at those structures), and two by over 75%. At the same structures, 31 r²SCAN barriers differed in VASP by 0.05 eV (root mean square; 6%). Against the RPA at the same structures, 36 barriers of defects with H were on average 12% lower in r²SCAN, and 7 to 8% in HSE06 and DD-PBE0, while HISS's scattered by 12%. For 24 of bare vacancies, the root mean square difference was 5% in HSE06 and DD-PBE0, 10% in r²SCAN and 14% in HISS. ", "lab_check": "We found no measured barrier or rate that is known to be this defect's, so these values are unchecked. Models of films' anneals and transistors' drift that were built on like calculations have missed their tests against measurements.", "cell": {"atoms": "In24 Ga36 Zn12 O102", "side_Å": 13.13, "film's_density_g/cm³": 5.81}, "site": "cell 6, site 103 (InGa2), an O that was chosen at random, apart from its cell's others, but its defect then led to a lower form of the cell, in which it needn't be a typical one", "charges": [{"charge": "+2", "start": {"vacant_O_site_in_the_perfect_film": {"its_metals_(and_how_many_O_each_has)": "Ga at 1.86 Å (4 O), Ga at 1.95 Å (5 O), In at 2.09 Å (5 O)", "Bader_charge_e": -1.33, "electron's_potential_energy_over_the_mean_at_O_eV": -0.39}}, "search": "14 relaxations at neighbouring places, 24 NEBs and 31 saddles", "hops": [{"hop": "the vacancy moves", "saddles_on_the_way": 1, "film's_change": {"furthest_move": "O by 2.11 Å", "move_over_0.5_Å": "4 O and 2 Ga", "bonds_broken": "1 In–O and 1 Ga–O", "bonds_made": "2 Ga–O"}, "saddle": {"its_unstable_mode_moves_most": "O", "moving_O's_metals": "Ga at 1.80 Å (4 O), In at 1.97 Å (5 O)", "atoms_within_3.5_Å_of_the_moving_O_xyz": "O 0.00 0.00 0.00; Ga -0.10 -1.40 1.13; In -1.39 1.20 -0.73; O 1.75 -1.40 1.37; O 2.10 0.53 -2.13; O -0.85 -2.91 0.36; In 1.26 -1.26 -2.61; O -2.79 -0.10 -1.51; O -0.41 2.30 -2.33; O -3.06 0.76 1.08; O -1.40 -1.66 2.53; In 2.46 0.34 2.27", "imaginary_wavenumber_cm⁻¹": 101}, "end": {"metals_about_the_emptied_site": "In2Ga2"}, "end_over_the_start_eV": {"r²SCAN": -0.73, "HSE06": -0.68, "DD-PBE0": -0.66, "HISS": -0.59}, "barrier_eV": {"r²SCAN": 0.23, "HSE06": 0.19, "DD-PBE0": 0.18, "HISS": 0.17, "HSE06, relaxed": 0.19}, "barrier's_range_across_methods": {"eV": 0.07, "percent_of_their_mean": 34}, "zero-point_change_eV": 0.01, "rates": {"100 °C": {"prefactor_THz": 1.8, "log10_of_the_rate_per_second": {"r²SCAN": 9.1, "HSE06": 9.7, "DD-PBE0": 9.8, "HISS": 10.0, "HSE06, relaxed": 9.7}, "range_in_decades": 0.9}, "250 °C": {"prefactor_THz": 1.9, "log10_of_the_rate_per_second": {"r²SCAN": 10.1, "HSE06": 10.5, "DD-PBE0": 10.5, "HISS": 10.7, "HSE06, relaxed": 10.5}, "range_in_decades": 0.6}, "400 °C": {"prefactor_THz": 2.0, "log10_of_the_rate_per_second": {"r²SCAN": 10.6, "HSE06": 10.9, "DD-PBE0": 10.9, "HISS": 11.1, "HSE06, relaxed": 10.9}, "range_in_decades": 0.5}}, "notes": ["At the end, relaxing in HSE06 led to another structure, with a move of 1.2 Å, so that has no value."]}, {"hop": "the vacancy moves", "saddles_on_the_way": 2, "film's_change": {"furthest_move": "O by 2.69 Å", "move_over_0.5_Å": "5 O, 1 Ga and 1 In", "bonds_broken": "3 In–O, 1 Ga–O and 3 Zn–O", "bonds_made": "4 In–O, 2 Ga–O and 2 Zn–O"}, "saddle": {"its_unstable_mode_moves_most": "O", "moving_O's_metals": "Ga at 1.79 Å (4 O), Zn at 1.90 Å (4 O), Zn at 2.50 Å (5 O)", "atoms_within_3.5_Å_of_the_moving_O_xyz": "O 0.00 0.00 0.00; Ga 1.04 1.46 0.01; Zn -1.34 -1.32 0.28; Zn 1.10 -0.16 2.23; O 0.64 1.87 1.93; O -2.55 -0.56 -1.09; O 2.73 0.96 0.39; O -0.27 -2.91 -0.01; Ga -1.20 1.87 2.01; O 2.21 -1.56 1.46; O -0.54 -1.46 2.77; O -1.72 2.64 0.42; Ga 1.01 -2.67 -1.44; O -1.15 1.46 -2.61; O 1.03 2.82 -1.19; In -2.64 1.57 -1.10; In -0.11 -0.12 -3.35", "imaginary_wavenumber_cm⁻¹": 140}, "end": {"metals_about_the_emptied_site": "InGa2"}, "end_over_the_start_eV": {"r²SCAN": -1.39, "HSE06": -1.39, "DD-PBE0": -1.38, "HISS": -1.38, "HSE06, relaxed": -1.38}, "barrier_eV": {"r²SCAN": 0.52, "HSE06": 0.57, "DD-PBE0": 0.58, "HISS": 0.61, "HSE06, relaxed": 0.57}, "barrier's_range_across_methods": {"eV": 0.09, "percent_of_their_mean": 16}, "zero-point_change_eV": -0.02, "rates": {"100 °C": {"prefactor_THz": 9.0, "log10_of_the_rate_per_second": {"r²SCAN": 6.0, "HSE06": 5.3, "DD-PBE0": 5.2, "HISS": 4.7, "HSE06, relaxed": 5.2}, "range_in_decades": 1.3}, "250 °C": {"prefactor_THz": 8.7, "log10_of_the_rate_per_second": {"r²SCAN": 8.0, "HSE06": 7.5, "DD-PBE0": 7.4, "HISS": 7.1, "HSE06, relaxed": 7.4}, "range_in_decades": 0.9}, "400 °C": {"prefactor_THz": 8.6, "log10_of_the_rate_per_second": {"r²SCAN": 9.1, "HSE06": 8.7, "DD-PBE0": 8.6, "HISS": 8.4, "HSE06, relaxed": 8.6}, "range_in_decades": 0.7}}}, {"hop": "the vacancy moves", "saddles_on_the_way": 2, "film's_change": {"furthest_move": "O by 2.83 Å", "move_over_0.5_Å": "7 O, 1 Ga and 1 In", "bonds_broken": "3 In–O and 2 Ga–O", "bonds_made": "2 In–O and 2 Ga–O"}, "saddle": {"its_unstable_mode_moves_most": "O", "moving_O's_metals": "Ga at 1.79 Å (4 O), In at 2.08 Å (5 O)", "atoms_within_3.5_Å_of_the_moving_O_xyz": "O 0.00 0.00 0.00; Ga -1.65 0.64 0.26; In 1.37 -1.40 0.68; O 2.64 0.15 -0.21; O -1.22 2.36 -0.07; In 1.88 1.68 0.93; O 0.25 -1.62 2.41; O -2.63 -0.28 1.57; O 0.43 -3.16 -0.11; O -2.96 0.77 -1.33; O 1.13 1.45 -2.81; Ga 2.64 0.68 -2.00; Zn -1.21 -0.63 3.14", "imaginary_wavenumber_cm⁻¹": 120}, "end": {"metals_about_the_emptied_site": "In2GaZn"}, "end_over_the_start_eV": {"r²SCAN": -1.39, "HSE06": -1.36, "DD-PBE0": -1.33, "HISS": -1.21, "HSE06, relaxed": -1.36}, "barrier_eV": {"r²SCAN": 0.53, "HSE06": 0.62, "DD-PBE0": 0.67, "HISS": 0.85, "HSE06, relaxed": 0.62}, "barrier's_range_across_methods": {"eV": 0.31, "percent_of_their_mean": 48}, "zero-point_change_eV": -0.08, "rates": {"100 °C": {"prefactor_THz": 160.0, "log10_of_the_rate_per_second": {"r²SCAN": 7.0, "HSE06": 5.8, "DD-PBE0": 5.1, "HISS": 2.8, "HSE06, relaxed": 5.8}, "range_in_decades": 4.2}, "250 °C": {"prefactor_THz": 120.0, "log10_of_the_rate_per_second": {"r²SCAN": 9.0, "HSE06": 8.1, "DD-PBE0": 7.6, "HISS": 5.9, "HSE06, relaxed": 8.1}, "range_in_decades": 3.0}, "400 °C": {"prefactor_THz": 110.0, "log10_of_the_rate_per_second": {"r²SCAN": 10.0, "HSE06": 9.4, "DD-PBE0": 9.0, "HISS": 7.7, "HSE06, relaxed": 9.3}, "range_in_decades": 2.4}}}]}, {"charge": "0", "start": {"vacant_O_site_in_the_perfect_film": {"its_metals_(and_how_many_O_each_has)": "Ga at 1.86 Å (4 O), Ga at 1.95 Å (5 O), In at 2.09 Å (5 O)", "Bader_charge_e": -1.33, "electron's_potential_energy_over_the_mean_at_O_eV": -0.39}, "trapped_electrons": {"of_the_highest_filled_level": "Ga with 3 O has 20% (and gains 0.67 e), In with 4 O has 16% (and gains 0.52 e)", "closest_of_those_metals": "Ga–In at 2.68 Å, against 3.33 in the perfect film"}}, "search": "15 relaxations at neighbouring places, 13 NEBs and 14 saddles", "ionising": "It can give electrons to the conduction band. In r²SCAN the lowest such way found has its top 1.06 eV over the start. That is only an upper bound, and has no rate, since the band lies well over its true edge at this k-point. That way is lower than any hop that was found at this charge, so in r²SCAN it would probably ionise first.", "hops": [{"hop": "the vacancy moves", "saddles_on_the_way": 1, "at_the_highest": "a rearrangement on the way", "film's_change": {"furthest_move": "O by 3.47 Å", "move_over_0.5_Å": "2 O and 2 In", "bonds_broken": "6 In–O and 1 Zn–O", "bonds_made": "4 In–O and 3 Ga–O"}, "saddle": {"its_unstable_mode_moves_most": "O", "moving_O's_metals": "Ga at 2.06 Å (5 O), In at 2.26 Å (6 O), In at 2.27 Å (5 O), Zn at 2.38 Å (5 O)", "atoms_within_3.5_Å_of_the_moving_O_xyz": "O 0.00 0.00 0.00; Ga -0.52 -0.76 -1.84; In -1.18 -1.49 1.22; In 1.90 0.91 -0.87; Zn -0.43 1.87 1.41; O 1.39 -0.77 -2.03; O -2.30 -1.12 -0.56; O 0.77 2.58 -0.13; O -1.99 2.21 0.13; O 0.08 -1.14 2.82; In 1.91 -0.27 2.39; Ga -0.74 2.68 -1.30; O 0.07 -3.05 0.38; Zn -3.04 0.57 -0.17; In 1.73 -2.51 -0.85; O -2.37 0.19 2.28; O 2.49 -1.95 1.17; O 3.41 0.43 0.56", "imaginary_wavenumber_cm⁻¹": 116}, "end": {"trapped_electrons": {"of_the_highest_filled_level": "In with 4 O has 18% (and gains 0.54 e), In with 4 O has 14% (and gains 0.46 e)", "closest_of_those_metals": "In–In at 2.94 Å, against 3.33 in the perfect film"}, "metals_about_the_emptied_site": "In3Zn"}, "end_over_the_start_eV": {"r²SCAN": -0.81, "HSE06": -0.85, "DD-PBE0": -0.82, "HISS": -0.75, "HSE06, relaxed": -0.85}, "barrier_eV": {"r²SCAN": 1.23, "HSE06": 1.33, "DD-PBE0": 1.38, "HISS": 1.63, "HSE06, relaxed": 1.33}, "barrier's_range_across_methods": {"eV": 0.4, "percent_of_their_mean": 29}, "zero-point_change_eV": -0.09, "rates": {"100 °C": {"prefactor_THz": 610.0, "log10_of_the_rate_per_second": {"r²SCAN": -1.8, "HSE06": -3.1, "DD-PBE0": -3.9, "HISS": -7.2, "HSE06, relaxed": -3.2}, "range_in_decades": 5.5}, "250 °C": {"prefactor_THz": 450.0, "log10_of_the_rate_per_second": {"r²SCAN": 2.8, "HSE06": 1.9, "DD-PBE0": 1.3, "HISS": -1.1, "HSE06, relaxed": 1.8}, "range_in_decades": 3.9}, "400 °C": {"prefactor_THz": 400.0, "log10_of_the_rate_per_second": {"r²SCAN": 5.4, "HSE06": 4.7, "DD-PBE0": 4.2, "HISS": 2.4, "HSE06, relaxed": 4.6}, "range_in_decades": 3.0}}}, {"hop": "the vacancy moves", "saddles_on_the_way": 1, "film's_change": {"furthest_move": "O by 2.94 Å", "move_over_0.5_Å": "3 O and 1 Ga", "bonds_broken": "2 In–O, 1 Ga–O and 1 Zn–O", "bonds_made": "1 In–O, 2 Ga–O and 1 Zn–O"}, "saddle": {"its_unstable_mode_moves_most": "O", "moving_O's_metals": "Ga at 1.82 Å (4 O), Zn at 1.93 Å (4 O), In at 2.43 Å (5 O)", "atoms_within_3.5_Å_of_the_moving_O_xyz": "O 0.00 0.00 0.00; Ga 1.02 -1.26 -0.82; Zn -1.44 0.08 1.28; Ga 0.70 2.23 0.32; In -0.17 1.17 -2.13; O -0.48 1.79 1.80; O 0.65 -0.90 -2.63; O -2.73 0.83 -0.03; O 0.05 -2.85 -0.89; O 2.78 -1.18 -0.32; O 1.95 -0.32 2.36; Ga -2.95 -0.24 -1.52; O 2.23 2.18 1.43; O -1.89 0.19 -2.89", "imaginary_wavenumber_cm⁻¹": 175}, "end": {"trapped_electrons": {"of_the_highest_filled_level": "In with 3 O has 19% (and gains 0.73 e), Zn with 3 O has 17% (and gains 0.42 e)", "closest_of_those_metals": "In–Zn at 2.66 Å, against 3.16 in the perfect film"}, "metals_about_the_emptied_site": "In2GaZn"}, "end_over_the_start_eV": {"r²SCAN": -0.25, "HSE06": -0.29, "DD-PBE0": -0.29, "HISS": -0.27, "HSE06, relaxed": -0.3}, "barrier_eV": {"r²SCAN": 1.63, "HSE06": 1.79, "DD-PBE0": 1.91, "HISS": 2.18, "HSE06, relaxed": 1.8}, "barrier's_range_across_methods": {"eV": 0.55, "percent_of_their_mean": 29}, "zero-point_change_eV": -0.06, "rates": {"100 °C": {"prefactor_THz": 510.0, "log10_of_the_rate_per_second": {"r²SCAN": -7.3, "HSE06": -9.5, "DD-PBE0": -11.1, "HISS": -14.7, "HSE06, relaxed": -9.6}, "range_in_decades": 7.4}, "250 °C": {"prefactor_THz": 440.0, "log10_of_the_rate_per_second": {"r²SCAN": -1.1, "HSE06": -2.6, "DD-PBE0": -3.7, "HISS": -6.4, "HSE06, relaxed": -2.7}, "range_in_decades": 5.3}, "400 °C": {"prefactor_THz": 410.0, "log10_of_the_rate_per_second": {"r²SCAN": 2.4, "HSE06": 1.2, "DD-PBE0": 0.3, "HISS": -1.7, "HSE06, relaxed": 1.1}, "range_in_decades": 4.1}}, "notes": ["At the saddle, in HISS, two electrons are unpaired, though the structure was found without spin."]}]}], "note_on_the_runs": "A run of rough relaxations has up to four, with the time of all and the steps of the longest.", "run_times": ["rough r²SCAN relaxations of a search, in our DFT code, 20 runs (173 atoms): 78 to 2,725 s each on 4 vCPUs (AMD EPYC, Intel Xeon).", "rough r²SCAN bands, with their saddles and descents, in our DFT code, 24 runs (173 atoms): 388 to 3,356 s each on 8 vCPUs (AMD EPYC, Intel Xeon).", "rough r²SCAN bands, with their saddles and descents, in our DFT code, 42 runs (173 atoms): 166 to 5,586 s each on 4 vCPUs (AMD EPYC, Intel Xeon).", "rough r²SCAN bands, with their saddles and descents, in our DFT code (173 atoms): 39 s on one H100.", "r²SCAN saddle search and single point, in our DFT code, 6 runs (173 atoms): 279 to 1,227 s each on 8 vCPUs (AMD EPYC, Intel Xeon).", "single points in HSE06, DD-PBE0, HISS, with the search for lower states, in our DFT code, 7 runs (173 atoms): 764 to 1,951 s each on 16 vCPUs (AMD EPYC, Intel Xeon).", "HSE06 saddle search and single point, in our DFT code, 3 runs (173 atoms): 1,756 to 2,073 s each on 16 vCPUs (Intel Xeon).", "r²SCAN relaxation and single point, in our DFT code, 5 runs (173 atoms): 195 to 626 s each on 8 vCPUs (AMD EPYC, Intel Xeon).", "HSE06 relaxation and single point, in our DFT code, 4 runs (173 atoms): 425 to 1,682 s each on 16 vCPUs (AMD EPYC, Intel Xeon).", "the whole cell's rough r²SCAN force constants, by finite differences, in our DFT code, 6 runs (173 atoms): 4,053 to 12,697 s each on 16 vCPUs (AMD EPYC, Intel Xeon).", "single points in HSE06, DD-PBE0, HISS, with the search for lower states, in our DFT code, 3 runs (173 atoms): 53 to 215 s each on one H100.", "HSE06 saddle search and single point, in our DFT code, 2 runs (173 atoms): 31 to 44 s each on one H100.", "HSE06 relaxation and single point, in our DFT code (173 atoms): 33 s on one H100.", "the whole cell's rough r²SCAN force constants, by finite differences, in our DFT code, 2 runs (173 atoms): 226 to 229 s each on one H100.", "single points in r²SCAN, HSE06, DD-PBE0, HISS, with the search for lower states, in our DFT code, 2 runs (173 atoms): 48 to 68 s each on one H100."]}